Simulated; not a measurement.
{"title": "Diffusion of F through C49 TiSi₂, as an interstitial", "series": ["F in silicides, between the sites", "Light impurities in C49 TiSi₂, between the sites"], "method": "Plane-wave PAW DFT in VASP 6.6.1, in a neutral periodic cell of the ideal crystal, of fixed size, with no spin–orbit coupling. The supercells have no spin, though PBEsol tested the guest's main structures for a moment. The learned potentials PET-OMat-S 1.0 and PET-MAD-S 1.6 proposed structures and shaped the optimiser's steps, and give none of the values. r²SCAN relaxed them with quicker settings: a coarse 2×2×2 k-mesh, a smearing of 0.2 eV, a cutoff of 400 eV, and softer PAW datasets, some with fewer semicore shells. Those also gave the guest's force constants, by central differences with the host held still. Its final energies are single points at 500 eV, with the recommended or harder datasets, on a 5×5×5 mesh in the coarse mesh's density (Harris's energy), extrapolated from a smearing of 0.1 eV to none. For those each structure was given any symmetry that it had within 0.1 Å, and stretched to those datasets' lattice, which was relaxed at 800 eV. r²SCAN+rVV10, PBEsol and RPBE gave single points at those structures on the coarse mesh, stretched to each one's own lattice (for r²SCAN+rVV10 only to first order, by the pressure), and take r²SCAN's correction for the mesh and its force constants. Each relaxed its own gases and elements.", "search": "Between them the potentials found 17 forms and tried 131 paths. r²SCAN's runs on those that could matter numbered 23 for single points, 4 for relaxations and 4 for searches for saddles. Each new saddle that converged was followed down to its ends. Twenty random cases were searched again, harder and from another seed but with the same potentials. They gave no path that was over 0.02 eV (1%) lower. The guest may push out a host atom that stays near, but the crystal has no other defect. In a real film, grain boundaries are often much faster than the lattice.", "definitions": "A migration barrier is the highest saddle of the lowest path found on which the guest can travel without end in those directions, over its lowest form. Directions are on the conventional cell's three axes. The diffusivity is a lone interstitial's, from harmonic transition-state theory for each hop found, summed over the crystal's network of them. It counts only the guest's own vibrations, and leaves out the host's, tunnelling, recrossing, expansion, melting and changes of phase. The theory fails where a barrier is under a few kT, and an error of 0.1 eV is 0.75 decades at 400 °C. The activation energy and D₀ are those of the tangent to ln D against 1/kT. The permeability is the interstitials' steady flux times a film's thickness, with 1 bar of each named gas on one side and no guest on the other. It assumes a dilute solution, surfaces in equilibrium with the gases, and that no compound of the guest forms, so under a reactive gas it's only a coefficient, to be scaled down to the guest's real activity. A relaxation volume is the defect's swelling of the crystal at a fixed shape: the rise in the cell's pressure times its volume, over the bulk modulus for an even scaling of the perfect crystal. A free crystal's can differ much where the crystal is anisotropic or its atoms shift under pressure, and a small one even in sign. The strain energy is roughly what the even swelling would release, and hasn't been taken off.", "known_errors": "We found no sound measurement for this sort of guest and host, so these values are unchecked. In tests, a still finer mesh moved barriers by up to 0.04 eV (3%) in eight cases, harder datasets at 600 eV by up to 0.01 eV (1%) in six, and a self-consistent density by as much in five. The fine mesh's own correction can be 0.2 eV (about 10%), so the path that the coarse one chose may not be quite the lowest. The cell's size wasn't tested. Relaxation volumes come from the coarse mesh, and were up to 12% off for five interstitials, and probably about 20% for copper's vacancy, though one doubtful test gave 50%. A hop that seemed to lie well under the highest had only one single point, which can miss its top.", "host": {"name": "C49 TiSi₂", "structure": "ZrSi₂ type (C49)", "space_group": "Cmcm (63)", "r²SCAN lattice constants, Å": [3.53, 13.537, 3.567], "r²SCAN bulk modulus, under a uniform stretch with no relaxation, GPa": 145, "supercell": "120 sites, about 13 Å or more from their images", "formation energy, eV per atom": {"r²SCAN": -0.54, "r²SCAN+rVV10": -0.57, "PBEsol": -0.67, "RPBE": -0.52}, "r²SCAN mean Bader charges, e": {"Ti": 1.23, "Si": -0.61}}, "traps": "In r²SCAN, the Si vacancy binds this guest by 2.38 eV. In r²SCAN, the Ti vacancy binds this guest by 1.75 eV. That vacancy isn't a plain one: with the guest a host atom leaves its site. With vacancies in equilibrium, r²SCAN has at most about 10^-13 of the guests as interstitials at 400 °C. So a measured diffusivity would be that much lower, unless the guest moves faster with vacancies, which wasn't calculated. Such traps lower the effective diffusivity, but not the steady permeation by interstitials.", "values": {"migration barrier within the (0 1 0) plane, eV": {"static": {"r²SCAN": 0.43, "r²SCAN+rVV10": 0.43, "PBEsol": 0.39, "RPBE": 0.38}, "with zero-point energies": {"r²SCAN": 0.41, "r²SCAN+rVV10": 0.41, "PBEsol": 0.38, "RPBE": 0.36}}, "migration barrier in all three dimensions, eV": {"static": {"r²SCAN": 0.75, "r²SCAN+rVV10": 0.73, "PBEsol": 0.58, "RPBE": 0.63}, "with zero-point energies": {"r²SCAN": 0.72, "r²SCAN+rVV10": 0.71, "PBEsol": 0.55, "RPBE": 0.61}}, "agreement": "r²SCAN, r²SCAN+rVV10, PBEsol and RPBE put the lowest static barrier from 0.38 to 0.43 eV, a spread of 12% of r²SCAN's value.", "diffusivity in the fastest direction": {"direction, in r²SCAN at 400 °C": "along [0 0 1]", "log₁₀ D, with D in m²/s": {"100 °C": {"r²SCAN": -12.2, "r²SCAN+rVV10": -12.3, "PBEsol": -11.8, "RPBE": -11.5}, "400 °C": {"r²SCAN": -9.8, "r²SCAN+rVV10": -9.9, "PBEsol": -9.5, "RPBE": -9.4}, "800 °C": {"r²SCAN": -8.7, "r²SCAN+rVV10": -8.7, "PBEsol": -8.5, "RPBE": -8.4}}, "activation energy at 400 °C, eV": {"r²SCAN": 0.4, "r²SCAN+rVV10": 0.41, "PBEsol": 0.37, "RPBE": 0.35}, "log₁₀ D₀ at 400 °C, with D₀ in m²/s": {"r²SCAN": -6.8, "r²SCAN+rVV10": -6.8, "PBEsol": -6.7, "RPBE": -6.8}}, "diffusivity in the slowest direction": {"direction, in r²SCAN at 400 °C": "along [0 1 0]", "log₁₀ D, with D in m²/s": {"100 °C": {"r²SCAN": -15.5, "r²SCAN+rVV10": -15.4, "PBEsol": -13.3, "RPBE": -14.0}, "400 °C": {"r²SCAN": -11.2, "r²SCAN+rVV10": -11.1, "PBEsol": -10.0, "RPBE": -10.3}, "800 °C": {"r²SCAN": -9.2, "r²SCAN+rVV10": -9.2, "PBEsol": -8.6, "RPBE": -8.8}}, "activation energy at 400 °C, eV": {"r²SCAN": 0.72, "r²SCAN+rVV10": 0.7, "PBEsol": 0.53, "RPBE": 0.59}, "log₁₀ D₀ at 400 °C, with D₀ in m²/s": {"r²SCAN": -5.8, "r²SCAN+rVV10": -5.8, "PBEsol": -6.1, "RPBE": -5.9}}, "log₁₀ of the permeability in the fastest direction, in atoms m⁻¹ s⁻¹": {"under F₂": {"100 °C": {"r²SCAN": 7.1, "r²SCAN+rVV10": 7.5, "PBEsol": 4.1, "RPBE": 2.4}, "400 °C": {"r²SCAN": 11.9, "r²SCAN+rVV10": 12.1, "PBEsol": 10.3, "RPBE": 9.3}, "800 °C": {"r²SCAN": 14.2, "r²SCAN+rVV10": 14.3, "PBEsol": 13.2, "RPBE": 12.5}}, "under HF and H₂": {"100 °C": {"r²SCAN": -30.4, "r²SCAN+rVV10": -29.8, "PBEsol": -33.0, "RPBE": -33.3}, "400 °C": {"r²SCAN": -9.0, "r²SCAN+rVV10": -8.7, "PBEsol": -10.5, "RPBE": -10.7}, "800 °C": {"r²SCAN": 0.9, "r²SCAN+rVV10": 1.1, "PBEsol": 0.1, "RPBE": -0.1}}}}, "the lowest form, in r²SCAN": {"form": "The guest lies 1.15 Å from the nearest site, which is one of Si.", "guest's nearest atoms' distances, Å": {"Si": [1.69], "Ti": [2.08, 2.14]}, "guest's Bader charge, e": -0.98, "guest's Bader volume, Å³": 8.6, "quanta of the guest's vibrations, meV": [26, 48, 69], "relaxation volume, Å³": 15.3, "strain energy of the fixed cell, eV": 0.06, "atoms around the guest (x y z from it, Å)": "Si -0.24 1.67 0.00; Ti 1.86 -0.92 0.00; Ti -1.96 -0.87 0.00; Si -0.06 -1.61 -1.84; Si -0.06 -1.61 1.84; Si 1.74 1.19 1.82; Si 1.74 1.19 -1.82; Si -1.88 1.18 1.82; Si -1.88 1.18 -1.82; Si -0.06 -3.05 0.00"}, "the highest saddle for travel within the (0 1 0) plane, in r²SCAN": {"on a hop in which": "the guest moves 1.36 Å", "form": "The guest lies 1.07 Å from the nearest site, which is one of Si.", "guest's nearest atoms' distances, Å": {"Si": [1.68, 2.16], "Ti": [2.03]}, "guest's Bader charge, e": -1.0, "guest's Bader volume, Å³": 8.9, "quanta of the guest's vibrations across the path, meV": [30, 74], "relaxation volume, Å³": 15.9, "strain energy of the fixed cell, eV": 0.07, "atoms around the guest (x y z from it, Å)": "Si 0.50 1.16 1.10; Ti 0.52 -1.40 -1.37; Si -1.49 0.84 -1.32; Si -1.32 -2.00 0.62; Si 2.29 0.78 -1.21; Ti 0.47 -1.25 2.51; Si -1.36 0.75 2.47; Si 2.19 -1.84 0.60; Si 0.46 0.73 -2.91; Si -3.03 0.75 0.61; Ti -1.34 2.82 0.64; Si 2.32 0.71 2.47"}, "the highest saddle for travel in all three dimensions, in r²SCAN": {"on a hop in which": "the guest moves 2.27 Å", "form": "The guest lies 1.54 Å from the nearest site, which is one of Si.", "guest's nearest atoms' distances, Å": {"Si": [1.9, 1.9], "Ti": [2.06, 2.06]}, "guest's Bader charge, e": -1.03, "guest's Bader volume, Å³": 8.5, "quanta of the guest's vibrations across the path, meV": [41, 52], "relaxation volume, Å³": 14.6, "strain energy of the fixed cell, eV": 0.06, "atoms around the guest (x y z from it, Å)": "Si 1.10 -1.19 -0.99; Si 1.10 1.19 0.99; Ti -0.88 -1.57 1.02; Ti -0.88 1.57 -1.02; Si -2.56 -0.79 -0.90; Si -2.56 0.79 0.90; Si 0.97 -0.69 2.63; Si 0.97 0.69 -2.63; Ti -0.78 -1.44 -2.71; Ti -0.78 1.44 2.71; Ti 2.77 -1.42 0.89; Ti 2.77 1.42 -0.89"}, "path": {"about": "These hops can be repeated without end, with any steps between forms that differ by under 0.35 Å, which are taken to have no barrier and aren't listed. Energies here are r²SCAN's with the quicker settings, which can be 0.1 eV or more off, over form A, which is the lowest. A form with no energy wasn't fully relaxed in DFT, and its shape may be a learned potential's.", "forms": {"A": {"energy, eV": 0.0, "form": "The guest lies 1.15 Å from the nearest site, which is one of Si.", "guest's nearest atoms' distances, Å": {"Si": [1.69], "Ti": [2.08, 2.14]}}, "B": {"energy, eV": null, "form": "The guest lies 1.18 Å from the nearest site, which is one of Si.", "guest's nearest atoms' distances, Å": {"Si": [1.75, 1.89], "Ti": [2.05]}}, "C": {"energy, eV": null, "form": "The guest lies 1.35 Å from the nearest site, which is one of Si.", "guest's nearest atoms' distances, Å": {"Si": [1.77, 1.79], "Ti": [2.08]}}, "D": {"energy, eV": 0.04, "form": "The guest lies 1.18 Å from the nearest site, which is one of Si.", "guest's nearest atoms' distances, Å": {"Si": [1.69], "Ti": [2.08, 2.16]}}}, "hops": [{"from": "A", "to": "B", "in which": "the guest moves 1.2 Å", "top, eV": 0.38}, {"from": "C", "to": "D", "in which": "the guest moves 1.36 Å", "top, eV": 0.42}, {"from": "D", "to": "C", "in which": "the guest moves 1.36 Å", "top, eV": 0.42}, {"from": "B", "to": "A", "in which": "the guest moves 1.2 Å", "top, eV": 0.38}]}, "run_times": ["a perfect crystal, relaxed in r²SCAN in VASP, 4 runs (2 to 6 atoms): 74 to 1,802 s each on 32 vCPUs (AMD EPYC, Intel Xeon).", "a perfect crystal, relaxed in PBEsol in VASP, 3 runs (2 to 6 atoms): 35 to 1,110 s each on 32 vCPUs (AMD EPYC).", "a perfect crystal, relaxed in RPBE in VASP, 3 runs (2 to 6 atoms): 33 to 1,062 s each on 32 vCPUs (AMD EPYC, Intel Xeon).", "a perfect crystal, relaxed in r²SCAN+rVV10 in VASP, 3 runs (2 to 6 atoms): 77 to 1,292 s each on 32 vCPUs (AMD EPYC, Intel Xeon).", "a reference gas, relaxed in r²SCAN in VASP, with its vibrations, 3 runs (2 atoms): 197 to 355 s each on 16 vCPUs (AMD EPYC, Intel Xeon).", "a reference gas, relaxed in PBEsol in VASP, with its vibrations, 3 runs (2 atoms): 142 to 195 s each on 16 vCPUs (AMD EPYC, Intel Xeon).", "a reference gas, relaxed in RPBE in VASP, with its vibrations, 3 runs (2 atoms): 90 to 153 s each on 16 vCPUs (AMD EPYC).", "a reference gas, relaxed in r²SCAN+rVV10 in VASP, with its vibrations, 3 runs (2 atoms): 550 to 829 s each on 16 vCPUs (AMD EPYC).", "single points in r²SCAN and r²SCAN+rVV10 in VASP, with Bader charges by critic2, and r²SCAN's levels on the fine mesh, 7 runs (120 to 121 atoms): 3,893 to 8,322 s each on 32 vCPUs (AMD EPYC, Intel Xeon).", "a PBEsol single point in VASP, on the coarse mesh, 7 runs (120 to 121 atoms): 569 to 1,001 s each on 16 vCPUs (AMD EPYC, Intel Xeon).", "a RPBE single point in VASP, on the coarse mesh, 7 runs (120 to 121 atoms): 629 to 1,158 s each on 16 vCPUs (AMD EPYC, Intel Xeon).", "a search for forms and paths with the learned potential PET-OMat-S 1.0, which only proposes structures (121 atoms): 930 s on 8 vCPUs (AMD EPYC).", "a search for forms and paths with the learned potential PET-MAD-S 1.6, which only proposes structures (121 atoms): 1,859 s on 8 vCPUs (AMD EPYC).", "the choice of the next runs, with any further paths from the learned potential PET-OMat-S 1.0, 4 runs: 2 to 4 s each on 4 vCPUs (AMD EPYC, Intel Xeon).", "a r²SCAN single point in VASP, to screen a proposed structure, 23 runs (121 atoms): 535 to 1,454 s each on 16 vCPUs (AMD EPYC, Intel Xeon).", "a r²SCAN relaxation in VASP, with the guest's force constants, 4 runs (121 atoms): 2,678 to 4,449 s each on 32 vCPUs (AMD EPYC).", "a r²SCAN search for a saddle in VASP, with the guest's force constants and a descent to its ends, 4 runs (121 atoms): 2,605 to 7,701 s each on 32 vCPUs (AMD EPYC).", "PBEsol single points in VASP, with and without spin, 2 runs (121 atoms): 2,414 to 2,516 s each on 16 vCPUs (AMD EPYC, Intel Xeon)."]}